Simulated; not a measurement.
{"material": "amorphous Ge₂₃S₄₄.₇Te₃₂.₃", "family": "chalcogenide glasses", "design": {"Ge": 23, "As": 0, "Sb": 0, "Si": 0, "Ga": 0, "chalcogens": {"S": 58, "Te": 42}}, "nominal_atomic_percent": {"Ge": 23, "S": 44.66, "Te": 32.34}, "method": "One small cell of this glass, which a learned potential quenched from the melt. r²SCAN-D3 in the DFT code relaxed the atoms without spin, in a cell whose volume the potential had set, and HSE06 was run on the result. A gap lies between a cell's highest filled and lowest empty levels at Γ. The gap without tail states leaves about four orbitals per hundred atoms out of each band. The formation energy is from the elements' crystals, with no correction. The quench is many orders of magnitude faster than any real melt's, and the glass has no hydrogen or pores, so a deposited film may be denser or lighter. This composition may crystallise or unmix when it is really melted. In tests r²SCAN-D3 lowered the potential's resting cells by 20 to 75 meV/atom, so the potential's structures are approximate.", "check_against_measurements": "None of these values has been checked against measurements.", "atoms_in_the_cell": {"Ge": 19, "S": 36, "Te": 26}, "shows_crystalline_order": false, "formation_energy_ev_per_atom": -0.143, "r2scan_gap_ev": 0.727, "r2scan_gap_without_tail_states_ev": 1.362, "hse06_gap_ev": 1.096, "hse06_gap_without_tail_states_ev": 1.802, "relaxation": {"converged": true, "steps": 14, "energy_change_ev": -1.774, "largest_force_left_ev_per_angstrom": 0.03}, "structure_from_the_learned_potential": {"cubic_cell_side_angstrom": 13.704, "positions_angstrom": {"Ge": [[2.156, 10.925, 8.475], [8.972, 2.911, 9.647], [4.394, 2.901, 6.219], [8.597, 7.74, 13.555], [3.486, 4.606, 0.917], [8.341, 7.47, 7.307], [1.847, 7.745, 6.248], [7.872, 6.192, 10.559], [9.543, 10.193, 5.543], [6.576, 5.765, 13.69], [3.755, 5.594, 4.301], [10.741, 6.915, 5.886], [3.706, 9.165, 3.708], [12.777, 0.879, 0.224], [2.301, 5.764, 11.282], [1.38, 2.864, 12.644], [0.901, 0.029, 7.048], [6.437, 2.634, 8.233], [1.211, 7.956, 9.583]], "S": [[0.098, 7.848, 7.645], [6.801, 6.61, 8.632], [3.245, 7.009, 9.639], [0.524, 11.522, 7.066], [2.483, 5.61, 6.153], [7.023, 1.975, 10.264], [3.13, 6.361, 13.27], [6.413, 7.963, 0.416], [4.654, 3.959, 8.173], [4.235, 10.648, 5.318], [8.504, 11.836, 9.692], [1.847, 0.802, 8.917], [8.763, 8.119, 11.346], [10.423, 7.274, 8.081], [2.252, 5.169, 2.699], [13.704, 4.335, 13.493], [0.515, 0.848, 12.22], [2.386, 3.606, 10.785], [5.655, 4.384, 1.428], [8.786, 5.544, 0.287], [10.615, 1.429, 9.93], [8.627, 6.408, 5.353], [5.681, 1.141, 6.752], [0.22, 6.589, 11.032], [3.031, 2.484, 0.398], [9.619, 4.783, 10.665], [11.315, 8.884, 4.989], [6.071, 5.308, 11.578], [8.413, 3.408, 7.534], [2.384, 0.397, 5.374], [7.766, 9.559, 6.784], [5.324, 4.019, 4.545], [1.25, 10.058, 10.328], [5.053, 7.378, 3.961], [2.338, 2.478, 5.491], [10.436, 11.98, 6.585]], "Te": [[12.434, 13.247, 3.934], [2.499, 12.249, 1.926], [3.925, 9.192, 7.308], [7.707, 13.396, 4.581], [11.178, 4.637, 2.929], [4.127, 10.116, 1.325], [0.316, 1.259, 2.519], [1.163, 8.678, 3.946], [10.252, 8.962, 1.404], [10.646, 11.218, 8.857], [9.487, 2.405, 3.523], [12.442, 1.319, 6.464], [8.898, 13.044, 11.821], [8.616, 11.129, 3.279], [11.422, 12.376, 0.115], [12.461, 5.105, 5.324], [12.342, 2.758, 8.897], [0.2, 9.047, 13.365], [5.953, 0.298, 0.733], [3.638, 12.921, 9.17], [5.159, 13.482, 3.31], [12.257, 7.115, 0.784], [8.993, 1.616, 0.914], [7.057, 11.677, 13.398], [13.418, 10.972, 1.668], [11.352, 3.039, 13.623]]}}, "structure_relaxed_by_dft": {"cubic_cell_side_angstrom": 13.704, "positions_angstrom": {"Ge": [[2.066, 10.864, 8.393], [9.034, 2.886, 9.527], [4.353, 2.927, 6.248], [8.545, 7.668, 13.536], [3.391, 4.485, 0.854], [8.419, 7.534, 7.349], [1.832, 7.63, 6.172], [7.882, 6.143, 10.524], [9.611, 10.497, 5.919], [6.512, 5.677, 13.6], [3.798, 5.531, 4.218], [10.763, 7.079, 5.844], [3.622, 9.126, 3.558], [12.675, 0.94, 0.217], [2.146, 5.649, 11.28], [1.227, 2.822, 12.475], [0.838, 0.004, 6.968], [6.468, 2.564, 8.174], [1.104, 7.837, 9.607]], "S": [[0.136, 7.721, 7.586], [6.837, 6.673, 8.616], [3.144, 6.96, 9.72], [0.496, 11.471, 6.951], [2.607, 5.553, 6.129], [7.124, 1.861, 10.172], [3.122, 6.238, 13.203], [6.341, 7.874, 0.281], [4.731, 3.951, 8.199], [4.222, 10.599, 5.234], [9.083, 11.498, 10.522], [1.666, 0.612, 8.964], [8.805, 8.011, 11.33], [10.487, 7.237, 8.078], [2.249, 4.998, 2.708], [13.66, 4.31, 13.341], [0.312, 0.847, 12.107], [2.265, 3.56, 10.616], [5.563, 4.333, 1.353], [8.692, 5.478, 0.287], [10.7, 1.458, 9.799], [8.629, 6.638, 5.317], [5.572, 1.126, 6.705], [0.089, 6.536, 11.076], [2.948, 2.421, 0.195], [9.626, 4.754, 10.562], [11.286, 9.178, 5.175], [6.06, 5.253, 11.463], [8.428, 3.326, 7.424], [2.42, 0.356, 5.388], [7.903, 9.693, 7.132], [5.385, 4.017, 4.585], [1.137, 9.972, 10.222], [4.999, 7.387, 3.954], [2.308, 2.402, 5.5], [10.384, 12.251, 7.091]], "Te": [[12.462, 13.318, 3.822], [2.307, 12.361, 1.568], [3.863, 9.199, 7.15], [7.765, 0.054, 4.466], [11.584, 4.406, 2.716], [3.916, 10.021, 1.196], [0.479, 1.15, 2.372], [1.117, 8.614, 3.948], [10.056, 8.937, 1.452], [11.059, 11.357, 9.224], [9.532, 2.685, 3.714], [12.507, 1.471, 6.403], [9.159, 13.341, 12.266], [9.093, 11.54, 3.592], [11.521, 12.299, 0.044], [12.431, 5.253, 5.237], [12.525, 2.772, 8.899], [0.266, 9.057, 13.49], [5.58, 0.107, 0.603], [3.565, 12.834, 9.015], [5.268, 13.337, 3.277], [12.271, 7.351, 1.123], [8.788, 1.923, 1.137], [7.119, 11.737, 13.398], [13.528, 10.994, 1.851], [11.047, 2.993, 13.602]]}}, "run_times": ["a learned potential's quench at 0.5 K/ps in LAMMPS, 4 melts to a run, 4 runs (399 to 401 atoms): 4,483 to 4,717 s each on 4 vCPUs (Intel Xeon).", "a learned potential's quench of 6 small cells in LAMMPS (80 atoms): 160 s on 4 vCPUs (Intel Xeon).", "r²SCAN-D3 relaxation, 6 runs (80 to 81 atoms): 88 to 497 s each on 16 vCPUs (AMD EPYC, Intel Xeon).", "r²SCAN-D3 single point, 6 runs (80 to 81 atoms): 9 to 41 s each on 16 vCPUs (AMD EPYC, Intel Xeon).", "HSE06 single point, 6 runs (80 to 81 atoms): 25 to 90 s each on 16 vCPUs (AMD EPYC, Intel Xeon)."]}